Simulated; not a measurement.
{"formula": "La3NiPd2", "space_group": "P2_1/m", "property": "Bader charges", "method": {"name": "r²SCAN, with Bader's analysis of the density", "program": "our DFT code", "known_error": "In our tests on over 100 crystals, our DFT code's and VASP's mean charges of an element differed by 0.01 e in the median, and by about 0.3 e at most, in perchlorates, where our DFT code's match a calculation with all the electrons."}, "notes": ["Sites are numbered by element in the order of the structure's list, and are given only where an element's atoms differ by 0.05 e or more.", "A Bader charge is not an oxidation state: in a salt it's usually smaller, and in an alloy it also counts how the atoms share the space.", "Our own script averages the atoms' charges, and gives any maximum of the density on a bond between two like atoms of a non-metal or metalloid to those atoms.", "Electrons between the atoms, as in an electride, count as an atom's unless the density has a maximum there."], "values": {"mean_charges_e": {"La": 1.29, "Ni": -1.14, "Pd": -1.37}, "charges_of_unlike_sites_e": {"La1": 1.29, "La2": 1.25, "La3": 1.35, "Pd1": -1.42, "Pd2": -1.33}, "mean_basin_volumes_Å3": {"La": 23.7, "Ni": 22.9, "Pd": 27.0}}, "structure": {"cell": {"a": 5.83, "b": 4.54, "c": 11.262, "beta": 96.65}, "sites": [["La", "2e", 0.1021, 0.25, 0.2825], ["La", "2e", 0.2453, 0.25, 0.961], ["La", "2e", 0.3851, 0.25, 0.6256], ["Ni", "2e", 0.7267, 0.25, 0.8629], ["Pd", "2e", 0.5796, 0.25, 0.1909], ["Pd", "2e", 0.8547, 0.25, 0.5307]], "relaxed_in": "r²SCAN", "starting_structure": "a guess, made by putting other elements into another crystal's structure, and relaxing or resizing it with learned potentials"}, "ground_state": {"method": "r²SCAN", "program": "our DFT code", "energy_above_hull_meV_per_atom": 18, "magnetic_order": "none"}, "run_times": {"this_property": ["Our DFT code, r²SCAN single point with Bader charges (12 atoms, 288 k-points): 25 s on 16 vCPUs (AMD EPYC)."]}}